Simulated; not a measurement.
{"property": "ideal tensile strength", "host": "ZnO", "host_structure": "wurtzite", "load": "tension along [1 0 -1 1]", "series": ["Ideal strengths of wurtzite ZnO", "The ideal strength of wurtzite crystals in tension along [1 0 -1 1]"], "definition": "The crystal is stretched along [1 0 -1 1], which is z, with its atoms and the other five stresses relaxed. The x axis is along [-1 2 -1 0]. The ideal strength is the first peak of the true stress against the engineering strain, along a path that keeps the cell's periodicity and the symmetry that the load leaves. It is an upper bound for a crystal with no defects, and real ones usually fail far below it.", "method": "r²SCAN, PBEsol and RPBE each relaxed the crystal and followed its own path, in VASP 6.6.1 (a patched build), in a cell of 4 atoms with 3,000 k-points and Gaussian smearing of 0.1 eV. All values are from plane waves to 600 eV and the PAW datasets Zn_GW and O_GW_new. Stresses were corrected for the basis's Pulay stress. An optimiser of ours relaxed whatever the load's symmetry leaves free, until what was left should change the stress by about 1% or 0.02 GPa, though a point, even the peak, can be some 6% high where the crystal is about to give way. The highest point was then nudged, within that symmetry, and relaxed again more tightly. A fall of under 2% or 0.03 GPa isn't counted as a peak. The peak is the highest calculated point, so its strain can be off by half a step, and its stress can be about 2% low. HSE06 is a single point at r²SCAN's peak, on 144 k-points. Its stress is the slope of its energy along that path, with r²SCAN's change to the finer mesh added, so it only estimates its own peak. The runs had no spin. r²SCAN's path was tested near its highest stress, and further back if it was unstable there. The test took the phonons by finite displacements (Phonopy), at the 8 wavevectors of a supercell of 32 atoms with 72 k-points, and long waves in every direction from the elastic constants under that stress. It misses instabilities at other wavevectors, and any that has healed by that strain. Wavevectors are in the conventional cell's reciprocal vectors. Gaps are those on the k-mesh. There is no spin–orbit coupling, zero-point motion or temperature.", "known_errors": "On the cases calculated so far, the main method missed its check against published measurements, most of them taken from abstracts or at second hand: the limit in tension should be at least the strength of the best whiskers, nanowires and sheets, and was 2.4 times that at the median of 31 axes. But it was over 10% below in 5, mostly fcc metals along [1 1 0], whose measurements are themselves doubtful. Over all, the order was right in 84% of the pairs whose measurements differ by over 30%. In a sample of cases, a finer k-mesh with less smearing moved most peaks by under 1%, but several metals' by up to 7%. Where a curve pauses, the mesh can also decide whether that pause counts as the first peak, and so change the value severalfold. Single points in a second code, our DFT code, on the same structures gave most peak stresses within 2%, and all over 1 GPa within 6%. Where PBEsol's peak was estimated in the same way as HSE06's, as a test, it missed that functional's own by 1% at the median, but by over 10% in a few cases.", "peak_stress_GPa": {"r2SCAN": 22.6, "PBEsol": 21.7, "RPBE": 17.0, "HSE06": 24.8}, "agreement": "The methods span 7.8 GPa, or 36% of their mean size.", "strain_at_the_peak_percent": {"r2SCAN": 20.0, "PBEsol": 19.3, "RPBE": 16.2}, "how_the_path_ends": {"r2SCAN, PBEsol and RPBE": "The stress passes through a smooth peak."}, "earlier_instability": "In r²SCAN no tested phonon or long wave is clearly unstable at a strain of 18.8%, where the stress is 98% of its highest.", "peak_stress_over_modulus_under_this_load_r2SCAN": 0.205, "unstrained_crystal": {"space_group": "P6_3mc (186)", "conventional_cell_to_which_the_indices_refer": {"r2SCAN": {"a_ang": 3.24, "c_ang": 5.217, "gamma": 120.0}, "PBEsol": {"a_ang": 3.231, "c_ang": 5.217, "gamma": 120.0}, "RPBE": {"a_ang": 3.32, "c_ang": 5.356, "gamma": 120.0}}, "modulus_under_this_load_from_the_elastic_constants_r2SCAN_GPa": 110, "the_same_from_a_parabola_through_the_path's_first_three_points_r2SCAN_GPa": 112, "structure_r2SCAN": {"cell_ang": [[-1.62, -1.91, 2.055], [3.24, 0.0, 0.0], [0.0, 3.821, 3.552]], "atoms_ang": ["Zn 1.620 -0.642 0.680", "Zn 0.000 0.631 3.141", "O 1.620 0.809 2.029", "O 0.000 2.083 4.490"]}}, "path_r2SCAN": {"columns": ["strain_percent", "stress_GPa", "energy_meV_per_atom", "volume_change_percent", "strain_along_x_percent", "strain_along_y_percent", "the_Zn–O_bond_that_stretches_most_ang", "gap_eV"], "rows": ["0.0 | -0.01 | 0.0 | 0.0 | 0.0 | 0.0 | 1.973 | 1.23", "1.0 | 1.12 | 0.4 | 0.2 | -0.3 | -0.4 | 1.975 | 1.22", "2.5 | 2.83 | 2.6 | 0.6 | -0.8 | -1.1 | 1.978 | 1.19", "5.0 | 5.81 | 10.5 | 1.1 | -1.6 | -2.2 | 1.986 | 1.15", "7.5 | 9.05 | 23.7 | 1.5 | -2.3 | -3.4 | 1.999 | 1.09", "10.0 | 12.4 | 42.3 | 1.9 | -2.8 | -4.7 | 2.015 | 1.03", "12.5 | 15.7 | 66.4 | 2.3 | -3.2 | -6.1 | 2.034 | 0.96", "15.0 | 18.8 | 95.3 | 2.6 | -3.6 | -7.5 | 2.062 | 0.88", "17.5 | 21.4 | 128.3 | 2.7 | -3.8 | -9.2 | 2.094 | 0.81", "18.8 | 22.1 | 145.8 | 2.4 | -3.7 | -10.4 | 2.112 | 0.79", "20.0 | 22.6 | 163.6 | 2.1 | -3.6 | -11.7 | 2.131 | 0.78", "20.6 | 22.3 | 172.3 | 1.7 | -3.5 | -12.7 | 2.139 | 0.79"]}, "tests_of_stability_r2SCAN": {"columns": ["strain_percent", "lowest_phonon", "stiffness_of_the_softest_long_wave_GPa"], "rows": ["18.8 | 1.15 THz at q = (0, 0, 0.5) | 5.9"]}, "path_PBEsol_strain_percent_and_stress_GPa": "0.0 0.0; 1.0 1.03; 2.5 2.72; 5.0 5.66; 7.5 8.78; 10.0 12.0; 12.5 15.2; 15.0 18.2; 17.5 20.7; 19.3 21.7; 20.0 21.5", "path_RPBE_strain_percent_and_stress_GPa": "0.0 -0.01; 1.0 1.02; 2.5 2.68; 5.0 5.5; 7.5 8.4; 10.0 11.2; 12.5 13.9; 15.0 16.2; 16.2 17.0; 17.5 16.7", "at_the_highest_stress_r2SCAN": {"space_group": "Cm (8)", "stresses_xx_yy_zz_yz_xz_xy_GPa_tension_positive": [0.02, 0.02, 22.6, -0.02, 0.0, 0.0], "bonds_in_the_cell_with_their_lengths_unstrained_and_here_ang": ["1 Zn–O: 1.97 to 2.13", "1 Zn–O: 1.98 to 2.11", "1 Zn–O: 1.98 to 2.04", "3 Zn–O: 1.97 to 2.02", "2 Zn–O: 1.97 to 1.96"], "structure": {"cell_ang": [[-1.561, -1.686, 2.331], [3.122, 0.0, 0.0], [0.0, 3.372, 4.532]], "atoms_ang": ["Zn 1.561 -0.433 0.709", "Zn 0.000 0.612 3.835", "O 1.561 0.579 2.558", "O 0.000 1.784 5.509"]}}, "gaps_there_on_HSE06's_mesh_eV": {"HSE06": 1.91, "r2SCAN": 0.78}, "run_times": ["r²SCAN relaxation of the crystal, in VASP (4 atoms): 609 s on 16 vCPUs (AMD EPYC).", "r²SCAN relaxations along the path, in VASP, 6 runs (4 atoms): 920 to 1,733 s each on 16 vCPUs (AMD EPYC, Intel Xeon).", "HSE06 single point at the peak, in VASP (4 atoms): 894 s on 32 vCPUs (AMD EPYC).", "r²SCAN single point at the peak, in VASP (4 atoms): 25 s on 16 vCPUs (Intel Xeon).", "r²SCAN phonons and stiffness of the unstrained crystal, in VASP (32 atoms): 4,024 s on 32 vCPUs (AMD EPYC).", "r²SCAN phonons and stiffness of the strained crystal, in VASP (32 atoms): 7,422 s on 32 vCPUs (AMD EPYC).", "PBEsol relaxation of the crystal, in VASP (4 atoms): 155 s on 16 vCPUs (AMD EPYC).", "PBEsol relaxations along the path, in VASP, 2 runs (4 atoms): 789 to 1,424 s each on 16 vCPUs (Intel Xeon).", "RPBE relaxation of the crystal, in VASP (4 atoms): 67 s on 16 vCPUs (Intel Xeon).", "RPBE relaxations along the path, in VASP, 3 runs (4 atoms): 491 to 1,465 s each on 16 vCPUs (AMD EPYC, Intel Xeon)."]}